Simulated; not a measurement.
{"property": "how strain changes a point defect's energies", "host": "4H-SiC", "formula": "SiC", "defect": "B on a site of C paired with Mg on a site of Si", "symbol": "B_C–Mg_Si", "method": "Plane-wave PAW DFT, in a supercell of 400 sites with one k-point at Γ, Gaussian smearing of 0.01 eV and no symmetry, at 0 K and without vibrations, dispersion or spin–orbit coupling. Each charge starts from its own lowest site, structure and spin, which a search of many sites, rebonded shapes and random moves had found in r²SCAN and HSE06, without strain and with an older build. HSE06 relaxed the atoms to 0.005 eV/Å without strain, and to 0.01 at each strain of the series. DD-r²SCAN and r²SCAN each moved the atoms again, without strain. Each method has its own lattice and elastic constants, and its cutoff's middle is 390 eV in HSE06, 450 eV in DD-r²SCAN and 450 eV in r²SCAN. DD-r²SCAN is a dielectric-dependent global hybrid on r²SCAN, whose 15.1% of exact exchange is the inverse of r²SCAN's optical permittivity. G₀W₀ gives only the slope of the host's gap, on r²SCAN's orbitals and lattice and among 6×6×2 k-points. Each relaxed cell was searched for lower electronic states, with an open shell's net spin held. A strained one starts from the unstrained structure and magnetic order, so another form may come lower under strain. Dipoles come from the stress less the perfect supercell's, averaged over the defect's own symmetry. Charged formation energies have Kumagai and Oba's correction, with r²SCAN's static permittivity and its slope in the strain. Their dipoles take the band edge's own slope, in place of the program's estimated offset.", "known_error": "Against measurements, and as a share of their mean size, HSE06 missed the volumes of 12 dopants in Si, Ge, GaAs and diamond by 20% on average, the pressure shifts of 16 levels in Si, Ge, GaAs and InP by 19%, and the traceless dipoles of 6 defects in Si and diamond by 26%, with every clear sign right. Most of those levels' shifts are largely the band's own. No other host was checked, and so no oxide or nitride.", "definitions": "Strain and stress are positive in tension. The conventional cell's a lies along x and its b in the plane of x and y, and tensors are listed as xx, yy, zz, yz, xz and xy. The elastic dipole is minus the formation energy's slope in the strain, with the atoms' chemical potentials fixed. The relaxation volume is that energy's slope in the pressure, where 1 Å³ is 6.24 meV/GPa. It's the crystal's change of volume at a fixed number of sites. An atom's listed neighbours are only its nearest, and may leave out bonds that are over about a tenth longer. A charged defect's values depend on where its electrons go, and have the Fermi level tied to the valence band's top unless they name the conduction band. Where a strain splits either edge, dipoles and slopes take its mean, while the series takes the highest valence state and the lowest conduction one. Under biaxial strain the crystal is a film on the named plane with a free face, and under uniaxial stress a bar along the named direction with free sides, both by linear elasticity. Slopes are for the printed orientation under each equivalent plane or direction. The series takes at each sign the one that lowers the energy most, as if the defect could turn. Each charge is oriented and turned by itself, so the difference of two charges' printed slopes needn't be a level's. The values hold only for the printed form and its copies under the host's symmetry. Any form on an unlike site or along an unlike bond (basal instead of along c, or the reverse) wasn't strained, though it can lie close in energy and have slopes of the other sign.", "notes": ["At the charge -3: In the search this pair lay above its separated parts at every Fermi level, so it isn't bound, and would last only while they can't move.", "By the search it can also take the charge +3, at which it wasn't strained."], "host_crystal": {"space_group": "P6_3mc", "a_b_c_Å": {"HSE06": [3.073, 3.073, 10.056], "DD-r²SCAN": [3.069, 3.069, 10.048], "r²SCAN": [3.078, 3.078, 10.077]}, "volume_per_atom_Å3": {"HSE06": 10.28, "DD-r²SCAN": 10.25, "r²SCAN": 10.33}, "bulk_modulus_GPa": {"HSE06": 233, "DD-r²SCAN": 235, "r²SCAN": 227}, "elastic_constants_in_HSE06_GPa": {"C11": 528, "C12": 115, "C13": 58, "C33": 577, "C44": 171, "C66": 207}, "band_gap_eV": {"HSE06": 3.15, "DD-r²SCAN": 3.51, "r²SCAN": 2.61}, "gap_under_pressure_meV_per_GPa": {"HSE06": 2.4, "DD-r²SCAN": 3.0, "r²SCAN": 2.2, "G₀W₀": 4.4}, "dipole_to_add_per_unit_charge_for_the_conduction_band_in_HSE06_eV": [-2.6, -2.6, 6.7, 0.0, 0.0, 0.0]}, "states": [{"charge": -1, "net_spin_μB": 0, "structure_in_HSE06": {"point_group_within_0.1_Å": "m", "in_words": "One Mg has 3 C at 2.05 Å and 1 B at 2.33 Å, and lies on a site of Si, which in the perfect crystal has 4 neighbours at a mean 1.89 Å. One B has 3 Si at 1.92 Å and 1 Mg at 2.33 Å, and lies 0.39 Å from a site of C, which in the perfect crystal has 4 neighbours at a mean 1.88 Å.", "nearest_atoms_Å": ["Mg 0.00 1.09 0.39", "B 0.00 -1.09 -0.39", "Si 1.65 -1.63 0.43", "Si -1.65 -1.63 0.43", "Si 0.00 -0.69 -2.27", "C 1.70 1.99 -0.34", "C -1.70 1.99 -0.34", "C 0.00 1.01 2.44"]}, "Bader_charges_and_volumes_in_HSE06": "Mg +1.61 e and 5.2 Å³; B -2.16 e and 17.2 Å³; the perfect host's C -2.87 e and 16.3 Å³; the perfect host's Si +2.87 e and 4.3 Å³", "elastic_dipole_eV": {"HSE06": [19.5, 7.1, 23.4, -4.3, 0.0, 0.0], "DD-r²SCAN": [19.8, 7.1, 23.7, -4.4, 0.0, 0.0], "r²SCAN": [19.1, 6.4, 23.1, -4.2, 0.0, 0.0]}, "relaxation_volume_Å3": {"HSE06": 11.5, "DD-r²SCAN": 11.5, "r²SCAN": 11.5}, "relaxation_volume_with_the_Fermi_level_at_the_conduction_band_Å3": {"HSE06": 11.1, "DD-r²SCAN": 11.1, "r²SCAN": 11.1}, "slopes_of_the_formation_energy": {"meV_per_%_of_biaxial_strain": {"(0 0 1)": {"HSE06": -220, "DD-r²SCAN": -226, "r²SCAN": -214}}, "meV_per_%_of_strain_under_uniaxial_stress": {"[1 0 0]": {"HSE06": -162, "DD-r²SCAN": -166, "r²SCAN": -162}, "[1 1 0], [0 1 0]": {"HSE06": -50, "DD-r²SCAN": -52, "r²SCAN": -47}}}}, {"charge": -2, "net_spin_μB": 1, "structure_in_HSE06": {"point_group_within_0.04_Å": "3m", "in_words": "One Mg has 3 C at 2.07 Å and 1 B at 2.21 Å, and lies on a site of Si, which in the perfect crystal has 4 neighbours at a mean 1.88 Å. One B has 3 Si at 1.89 Å and 1 Mg at 2.21 Å, and lies 0.22 Å from a site of C, which in the perfect crystal has 4 neighbours at a mean 1.88 Å. The largest moments, in μB, are 0.38 on B and 0.11 on Mg.", "nearest_atoms_Å": ["Mg 0.00 0.00 -1.10", "B 0.00 0.00 1.10", "Si -1.60 -0.92 1.51", "Si 0.00 1.84 1.51", "Si 1.60 -0.92 1.51", "C 1.72 0.99 -1.68", "C 0.00 -1.98 -1.68", "C -1.72 0.99 -1.68"]}, "Bader_charges_and_volumes_in_HSE06": "Mg +1.62 e and 5.0 Å³; B -2.53 e and 17.9 Å³", "elastic_dipole_eV": {"HSE06": [19.6, 19.6, 15.4, 0.0, 0.0, 0.0], "DD-r²SCAN": [19.9, 19.9, 15.5, 0.0, 0.0, 0.0], "r²SCAN": [19.0, 19.0, 14.8, 0.0, 0.0, 0.0]}, "relaxation_volume_Å3": {"HSE06": 12.5, "DD-r²SCAN": 12.6, "r²SCAN": 12.4}, "relaxation_volume_with_the_Fermi_level_at_the_conduction_band_Å3": {"HSE06": 11.7, "DD-r²SCAN": 11.6, "r²SCAN": 11.7}, "slopes_of_the_formation_energy": {"meV_per_%_of_biaxial_strain": {"(0 0 1)": {"HSE06": -361, "DD-r²SCAN": -370, "r²SCAN": -354}}, "meV_per_%_of_strain_under_uniaxial_stress": {"[1 0 0], [1 1 0], [0 1 0]": {"HSE06": -143, "DD-r²SCAN": -147, "r²SCAN": -141}}}}, {"charge": -3, "net_spin_μB": 0, "structure_in_HSE06": {"point_group_within_0.1_Å": "3m", "in_words": "One Mg has 3 C at 2.09 Å and 1 B at 2.13 Å, and lies on a site of Si, which in the perfect crystal has 4 neighbours at a mean 1.88 Å. One B has 3 Si at 1.85 Å and 1 Mg at 2.13 Å, and lies 0.18 Å from a site of C, which in the perfect crystal has 4 neighbours at a mean 1.88 Å.", "nearest_atoms_Å": ["Mg 0.00 0.00 -1.06", "B 0.00 0.00 1.06", "Si -1.55 -0.90 1.51", "Si 0.00 1.79 1.51", "Si 1.55 -0.90 1.51", "C 1.73 1.00 -1.71", "C 0.00 -1.99 -1.71", "C -1.73 1.00 -1.71"]}, "Bader_charges_and_volumes_in_HSE06": "Mg +1.62 e and 4.9 Å³; B -2.92 e and 18.5 Å³", "elastic_dipole_eV": {"HSE06": [17.7, 17.7, 22.4, 0.0, 0.0, 0.0], "DD-r²SCAN": [18.0, 18.0, 22.8, 0.0, 0.0, 0.0], "r²SCAN": [17.0, 17.0, 21.9, 0.0, 0.0, 0.0]}, "relaxation_volume_Å3": {"HSE06": 13.3, "DD-r²SCAN": 13.4, "r²SCAN": 13.2}, "relaxation_volume_with_the_Fermi_level_at_the_conduction_band_Å3": {"HSE06": 12.1, "DD-r²SCAN": 11.9, "r²SCAN": 12.1}, "slopes_of_the_formation_energy": {"meV_per_%_of_biaxial_strain": {"(0 0 1)": {"HSE06": -309, "DD-r²SCAN": -318, "r²SCAN": -301}}, "meV_per_%_of_strain_under_uniaxial_stress": {"[1 0 0], [1 1 0], [0 1 0]": {"HSE06": -122, "DD-r²SCAN": -127, "r²SCAN": -120}}}}], "levels": [{"transition": "(-1/-2)", "notes": ["These charges' lowest forms are different centres, on unlike sites, along unlike axes or with their parts exchanged. So this level and its shifts hold only if the defect can move from one to the other."], "above_the_valence_band_eV": {"HSE06": 1.96, "DD-r²SCAN": 1.99, "r²SCAN": 1.53}, "growth_of_its_distance_from_the_valence_band_meV_per_GPa": {"HSE06": 6, "DD-r²SCAN": 6, "r²SCAN": 6}, "growth_of_its_distance_from_the_conduction_band_meV_per_GPa": {"HSE06": -4, "DD-r²SCAN": -3, "r²SCAN": -4}}, {"transition": "(-2/-3)", "notes": ["In r²SCAN it lies outside the gap."], "above_the_valence_band_eV": {"HSE06": 3.03, "DD-r²SCAN": 3.25, "r²SCAN": 2.64}, "growth_of_its_distance_from_the_valence_band_meV_per_GPa": {"HSE06": 5, "DD-r²SCAN": 5, "r²SCAN": 5}, "growth_of_its_distance_from_the_conduction_band_meV_per_GPa": {"HSE06": -2, "DD-r²SCAN": -2, "r²SCAN": -2}}], "agreement_of_the_methods": "Each of the defect's volumes and slopes has 3 methods. Of the 15 that aren't close to zero, they agree on every sign, and their range is a median 4% of the largest size. They agree on the order of the charges' volumes.", "series_in_HSE06": {"hydrostatic_pressure": {"volume_change_%": [-1.5, 0.0, 1.5], "pressure_GPa": [3.6, 0.0, -3.38], "band_gap_eV": [3.154, 3.146, 3.137], "charge_-1": {"change_in_formation_energy_meV": [251, 0, -250], "mean_distance_from_Mg_to_its_3_nearest_C_Å": [2.042, 2.052, 2.061], "mean_distance_from_B_to_its_3_nearest_Si_Å": [1.911, 1.92, 1.928]}, "charge_-2": {"change_in_formation_energy_meV": [274, 0, -271], "mean_distance_from_Mg_to_its_3_nearest_C_Å": [2.055, 2.067, 2.079], "mean_distance_from_B_to_its_3_nearest_Si_Å": [1.881, 1.89, 1.898]}, "charge_-3": {"change_in_formation_energy_meV": [289, 0, -287], "mean_distance_from_Mg_to_its_3_nearest_C_Å": [2.081, 2.094, 2.108], "mean_distance_from_B_to_its_3_nearest_Si_Å": [1.842, 1.85, 1.859]}, "(-1/-2)_between_different_centres_above_the_valence_band_eV": [1.981, 1.958, 1.937], "(-2/-3)_above_the_valence_band_eV": [3.045, 3.03, 3.014]}, "biaxial_strain_on_(0 0 1)": {"strain_%": [-2.0, -1.0, 0.0, 1.0, 2.0], "stress_GPa": [-13.71, -6.58, 0.0, 6.06, 11.62], "volume_change_per_unit_strain": 1.8, "band_gap_eV": [2.986, 3.073, 3.146, 3.145, 3.042], "rise_of_the_valence_top_beyond_its_mean_slope_meV": [14, 3, 0, 62, 158], "charge_-1": {"change_in_formation_energy_meV": [380, 205, 0, -292, -636], "mean_distance_from_Mg_to_its_3_nearest_C_Å": [2.03, 2.041, 2.052, 2.063, 2.073], "mean_distance_from_B_to_its_3_nearest_Si_Å": [1.902, 1.911, 1.92, 1.928, 1.937]}, "charge_-2": {"change_in_formation_energy_meV": [690, 353, 0, -484, -1035], "mean_distance_from_Mg_to_its_3_nearest_C_Å": [2.032, 2.049, 2.067, 2.086, 2.105], "mean_distance_from_B_to_its_3_nearest_Si_Å": [1.86, 1.874, 1.89, 1.905, 1.92]}, "charge_-3": {"change_in_formation_energy_meV": [560, 296, 0, -500, -1110], "mean_distance_from_Mg_to_its_3_nearest_C_Å": [2.055, 2.074, 2.094, 2.115, 2.136], "mean_distance_from_B_to_its_3_nearest_Si_Å": [1.823, 1.837, 1.85, 1.865, 1.879]}, "(-1/-2)_between_different_centres_above_the_valence_band_eV": [2.269, 2.106, 1.958, 1.765, 1.559], "(-2/-3)_above_the_valence_band_eV": [2.899, 2.972, 3.03, 3.014, 2.955]}, "uniaxial_stress_along_[1 0 0]_unless_another_is_named": {"strain_%": [-1.0, 0.0, 1.0], "stress_GPa": [-5.12, 0.0, 4.87], "volume_change_per_unit_strain": 0.71, "band_gap_eV": [3.04, 3.146, 3.068], "rise_of_the_valence_top_beyond_its_mean_slope_meV": [55, 0, 50], "charge_-1": {"direction": ["[1 1 0]", null, "[1 0 0]"], "change_in_formation_energy_meV": [-20, 0, -212], "mean_distance_from_Mg_to_its_3_nearest_C_Å": [2.048, 2.052, 2.057], "mean_distance_from_B_to_its_3_nearest_Si_Å": [1.918, 1.92, 1.926]}, "charge_-2": {"change_in_formation_energy_meV": [31, 0, -243], "mean_distance_from_Mg_to_its_3_nearest_C_Å": [2.06, 2.067, 2.074], "mean_distance_from_B_to_its_3_nearest_Si_Å": [1.884, 1.89, 1.896]}, "charge_-3": {"change_in_formation_energy_meV": [-45, 0, -274], "mean_distance_from_Mg_to_its_3_nearest_C_Å": [2.086, 2.094, 2.102], "mean_distance_from_B_to_its_3_nearest_Si_Å": [1.845, 1.85, 1.856]}, "(-1/-2)_between_different_centres_above_the_valence_band_eV": [2.009, 1.958, 1.927], "(-2/-3)_above_the_valence_band_eV": [2.954, 3.03, 2.999]}}, "run_times": ["HSE06 relaxation and search for lower states of the perfect supercell, in the DFT code (400 atoms): 36 s on one H200.", "HSE06 relaxation and search for lower states, in the DFT code, 3 runs (400 atoms): 33 to 38 s each on one H100.", "HSE06 relaxations and searches for lower states under strain of the perfect supercell, in the DFT code, 3 runs (400 atoms): 63 to 113 s each on one H200.", "HSE06 relaxations and searches for lower states under strain of the perfect supercell, in the DFT code (400 atoms): 61 s on one H100.", "HSE06 relaxations and searches for lower states under strain, in the DFT code, 3 runs (400 atoms): 198 to 245 s each on one H100.", "DD-r²SCAN relaxation and search for lower states of the perfect supercell, in the DFT code (400 atoms): 45 s on one H100.", "DD-r²SCAN relaxation and search for lower states, in the DFT code, 3 runs (400 atoms): 42 to 50 s each on one H100.", "r²SCAN relaxation and search for lower states of the perfect supercell, in the DFT code (400 atoms): 122 s on 16 vCPUs (AMD EPYC).", "r²SCAN relaxation and search for lower states, in the DFT code, 3 runs (400 atoms): 210 to 280 s each on 16 vCPUs (AMD EPYC 9755, Intel Xeon 6975P-C)."]}